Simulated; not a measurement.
{"material": "P6₃/mmc RhTe(10-10) on P3₁21 Se(10-10)", "family": "metals on semiconductors and insulators", "design": {"substrate": "Se", "film": "RhTe", "fit": 1}, "method": "One abrupt interface between two stoichiometric slabs in vacuum, at 0 K, with the film strained to the substrate. Indices are on the axes of each space group's standard setting. Each crystal was relaxed beforehand in r²SCAN+rVV10 in VASP. The learned potential PET-MAD ranked its faces and endings, and with D3 chose the arrangement, and but for magnetic metals and some other magnets set the film's thinning and inner displacements and each slab's far face, which DFT holds as they are. r²SCAN+rVV10 in our DFT code (PAW, 480 eV, dipole correction) relaxed up to 6 Å on each side of the interface, and the same atoms of each slab alone, for up to three pairs of endings. The values are those of the pair with the highest work of separation less the cost of its two cuts, which is the potential's less what the bare slabs gain in DFT. Band edges are those of the unstrained bulk crystals in HSE06, plus any spin–orbit shift from r²SCAN in VASP, lined up by the atoms' potentials in each slab's middle, and followed to the interface along any field there.", "check_against_measurements": {"summary": "The barriers were compared with published measurements on 249 pairs, whatever face was measured and with a pair's two barriers related by its measured gap, and were 0.45 eV off for electrons and 0.53 for holes (root mean square), with the largest misses on wide gaps. Their differences between two substrates under one metal beat predicting none, though for electrons only narrowly without the gaps of over 5 eV, but those between two metals on one substrate didn't: they were 0.44 eV off against 0.38, though 70% of those measured at 0.2 eV or more had the right sign. The works were compared with those of 62 pairs, mostly from liquid drops on ceramics or glass and then raised by 28% (the median by which the solid metals' calculated surface energies exceed their liquids' measured surface tensions), and were 0.76 J/m² too high on average, most of all on nitrides, SiC and diamond, and their differences were worse than predicting none (1.04 against 0.54 J/m²). The dipole is unchecked. Where two metals' barriers were calculated to differ by 0.65 eV or more, the measured difference was typically a third of that, so a ranking of metals is the calculation's, and may not hold in real contacts. The 25 electron barriers that were calculated at 0.6 eV or less, with 1.5 eV or more for holes, were 0.5 eV too low on average. About a fifth of the library was added after this comparison: most of its magnets, ordered alloys and semimetals, every crystal of over 24 atoms, and those with Pr, Nd or a noble gas. Eleven electron barriers with those metals, seven of them Cr's, were then 0.77 eV off, or 0.43 without Cr on BN, which was 2.2 eV too low. Three more were stopped unfinished.", "properties": {"electron barrier": {"bar": "missed, with an error in a change of substrate of 0.63 eV, against a bar of 0.40 and 1.31 for predicting no change", "least_change_taken_as_resolved": "0.65 eV"}, "hole barrier": {"bar": "missed, with an error in a change of substrate of 0.80 eV, against a bar of 0.40 and 1.71 for predicting no change", "least_change_taken_as_resolved": "0.8 eV"}}, "failed": {"a barrier's change between two metals on one substrate": "an error of 0.44 eV, against a bar of 0.40 and 0.38 for predicting no change", "work of separation": "an error in a change of 1.04 J/m², against a bar of 0.45 and 0.54 for predicting no change"}}, "known_limit": "Against measurements of liquid metals on crystals with a gap, this method's works of separation did worse than predicting no change. They are those of ideal, clean faces, and can be many times the measured ones, above all on diamond, SiC and nitrides.", "warnings": ["Nothing tests how far the two crystals would react in time, or whether this interface could be grown. Other faces, endings or oxygen contents can give very different values."], "substrate": {"formula": "Se", "space_group": "P3_121", "lattice_lengths_A": [4.312, 4.312, 5.031], "face": "(10-10)", "cells_in_the_ending": 1, "outer_planes_before_relaxing": "Se, Se at 0.9 Å, Se at 1.7 Å", "hse06_gap_eV": 1.57, "r2scan_rvv10_gap_without_spin_orbit_coupling_eV": 1.09, "spin_orbit_coupling_included": true, "bare_ionisation_energy_eV": 5.42, "bare_electron_affinity_eV": 3.85}, "film": {"formula": "RhTe", "space_group": "P6_3/mmc", "lattice_lengths_A": [4.006, 4.006, 5.693], "face": "(10-10)", "cells_in_the_ending": 1, "outer_planes_before_relaxing": "Te, Rh₂ at 1.2 Å, Te at 2.3 Å", "on_the_relaxed_bare_face": "each element's outermost atom lies at a depth of 0.0 Å for Te and 1.3 Å for Rh", "note": "The lattice lengths are the unstrained crystal's, and the bare levels the strained film's.", "bare_work_function_eV": 4.79}, "fit": "4 cells of RhTe(10-10) on 4 of Se(10-10), with [1-21-3] along [1-21-3], in 86.8 Å² and 136 atoms; the film is strained by +0.0% and −4.9% in the plane and +3.0% along its normal", "values": {"electron_barrier_eV": 0.85, "hole_barrier_eV": 0.72, "work_of_separation_J_per_m2": 0.28, "shortest_distance_across_A": 3.28, "interface_dipole_eV": 0.09}, "standard_errors": {}, "definitions": {"electron_barrier_eV": "The substrate's conduction edge less the Fermi level.", "hole_barrier_eV": "The Fermi level less the substrate's valence edge.", "work_of_separation_J_per_m2": "The energy to part the interface into two relaxed slabs, with the film still strained.", "shortest_distance_across_A": "The shortest distance between an atom of the substrate and one of the film.", "interface_dipole_eV": "How far joining raises the film's levels against the substrate's, from where a common vacuum level puts them."}, "search": ["the learned potential PET-MAD, with D3's dispersion, relaxed 32 placings, and has a work of separation of 0.29 J/m² for this one", "Se ends, before relaxing and in one cell of its face, in Se, Se at 0.9 Å, Se at 1.7 Å", "RhTe ends, before relaxing and in one cell of its face, in Te, Rh₂ at 1.2 Å, Te at 2.3 Å"], "other_endings": [], "bonding": "shortest distance across 3.28 Å (Te–Se, the film's atom first); contacts within 1.17 times their covalent radii and 0.7 Å of both atoms' shortest: none", "structure": {"cell_A": [[4.312, 5.031, 0.0], [-8.624, 10.062, 0.0], [0.0, 0.0, 50.4]], "symbols": "Se Se Se Se Se Se Se Se Se Se Se Se Se Se Se Se Se Se Se Se Se Se Se Se Se Se Se Se Se Se Se Se Se Se Se Se Se Se Se Se Se Se Se Se Se Se Se Se Se Se Se Se Se Se Se Se Se Se Se Se Se Se Se Se Se Se Se Se Se Se Se Se Te Rh Rh Te Te Rh Rh Te Te Rh Rh Te Te Rh Rh Te Te Rh Rh Te Te Rh Rh Te Te Rh Rh Te Te Rh Rh Te Te Rh Rh Te Te Rh Rh Te Te Rh Rh Te Te Rh Rh Te Te Rh Rh Te Te Rh Rh Te Te Rh Rh Te Te Rh Rh Te", "substrate_atoms": 72, "positions_from_the_learned_potential_A": [[-1.71, 4.93, 7.02], [-3.13, 6.63, 7.8], [-1.69, 8.29, 8.72], [-3.86, 5.02, 10.9], [-0.98, 6.71, 11.75], [-3.82, 8.39, 12.6], [-1.66, 5.03, 14.63], [-3.14, 6.71, 15.48], [-1.66, 8.39, 16.33], [-3.82, 5.03, 18.37], [-0.98, 6.71, 19.22], [-3.82, 8.39, 20.07], [-1.66, 5.03, 22.1], [-3.11, 6.72, 22.96], [-1.66, 8.4, 23.8], [-3.82, 5.17, 25.98], [-0.95, 6.79, 26.73], [-3.64, 8.51, 27.79], [-1.71, 9.96, 7.02], [-3.13, 11.66, 7.8], [-6.0, 8.29, 8.72], [-3.86, 10.05, 10.9], [-5.29, 6.71, 11.75], [-3.82, 13.42, 12.6], [-1.66, 10.06, 14.63], [-3.14, 11.74, 15.48], [-5.98, 8.39, 16.33], [-3.82, 10.06, 18.37], [-5.29, 6.71, 19.22], [-3.82, 13.42, 20.07], [-1.66, 10.06, 22.1], [-3.11, 11.74, 22.99], [-5.97, 8.4, 23.81], [-3.74, 10.14, 26.08], [-5.14, 6.84, 27.0], [-4.04, 13.49, 27.71], [-6.02, 9.96, 7.02], [1.18, 1.6, 7.8], [2.62, 3.26, 8.72], [-8.17, 10.05, 10.9], [-5.29, 11.74, 11.75], [0.49, 3.35, 12.6], [-5.98, 10.06, 14.63], [1.17, 1.68, 15.48], [2.65, 3.35, 16.33], [-8.13, 10.06, 18.37], [-5.29, 11.74, 19.22], [0.49, 3.35, 20.07], [-5.98, 10.06, 22.1], [1.19, 1.67, 22.96], [2.62, 3.37, 23.81], [-8.2, 10.07, 25.97], [-5.34, 11.71, 26.87], [0.42, 3.45, 27.51], [2.6, 4.93, 7.02], [1.18, 6.63, 7.8], [-1.69, 3.26, 8.72], [0.46, 5.02, 10.9], [-0.98, 1.68, 11.75], [0.49, 8.39, 12.6], [2.65, 5.03, 14.63], [1.17, 6.71, 15.48], [-1.66, 3.35, 16.33], [0.49, 5.03, 18.37], [-0.98, 1.68, 19.22], [0.49, 8.39, 20.07], [2.65, 5.03, 22.1], [1.18, 6.72, 22.91], [-1.7, 3.37, 23.8], [0.42, 5.13, 25.77], [-1.02, 1.72, 26.79], [0.58, 8.41, 27.55], [-1.93, 3.58, 43.38], [-3.79, 5.18, 42.06], [-1.15, 5.75, 42.06], [-0.32, 7.98, 41.01], [-2.47, 5.46, 39.81], [-4.36, 7.03, 38.63], [-1.66, 7.67, 38.64], [0.22, 6.1, 37.4], [-1.93, 3.58, 36.28], [-3.82, 5.15, 35.04], [-1.13, 5.78, 35.05], [-0.32, 7.98, 33.86], [-2.46, 5.46, 32.66], [1.0, 8.27, 31.6], [-0.55, 3.92, 31.61], [0.25, 6.09, 30.29], [-3.01, 7.35, 43.38], [-4.87, 8.95, 42.06], [-2.23, 9.52, 42.06], [-5.71, 6.72, 41.01], [-3.55, 9.24, 39.81], [-5.44, 10.81, 38.63], [-2.74, 11.44, 38.64], [-0.85, 9.87, 37.4], [-3.01, 7.35, 36.28], [-4.89, 8.92, 35.05], [-2.2, 9.55, 35.05], [-5.7, 6.72, 33.87], [-3.53, 9.23, 32.67], [-4.38, 6.99, 31.6], [-1.63, 7.68, 31.59], [-0.91, 9.88, 30.31], [-4.09, 11.12, 43.38], [-5.95, 12.72, 42.06], [-3.31, 13.3, 42.06], [-6.78, 10.5, 41.01], [-4.63, 13.01, 39.81], [2.11, 4.52, 38.63], [-8.13, 10.19, 38.64], [-6.24, 8.61, 37.4], [-4.09, 11.13, 36.28], [-5.98, 12.7, 35.05], [-3.28, 13.33, 35.06], [-6.78, 10.5, 33.88], [-4.63, 13.02, 32.69], [-5.45, 10.77, 31.62], [-2.72, 11.47, 31.62], [-6.23, 8.61, 30.35], [3.46, 4.84, 43.38], [1.6, 6.44, 42.06], [-0.08, 1.98, 42.06], [0.76, 4.21, 41.01], [-1.39, 1.69, 39.81], [1.03, 8.29, 38.63], [-0.59, 3.9, 38.64], [1.3, 2.32, 37.4], [3.46, 4.84, 36.28], [1.57, 6.42, 35.04], [-0.05, 2.01, 35.05], [0.76, 4.21, 33.86], [-1.41, 1.7, 32.67], [2.08, 4.5, 31.6], [-8.1, 10.21, 31.63], [1.32, 2.3, 30.34]], "relaxed_positions_A": [[-1.71, 4.93, 7.02], [-3.13, 6.63, 7.8], [-1.69, 8.29, 8.72], [-3.86, 5.02, 10.9], [-0.98, 6.71, 11.75], [-3.82, 8.39, 12.6], [-1.66, 5.03, 14.63], [-3.14, 6.71, 15.48], [-1.66, 8.39, 16.33], [-3.82, 5.03, 18.37], [-0.98, 6.71, 19.22], [-3.82, 8.39, 20.07], [-1.66, 5.03, 22.1], [-3.12, 6.72, 22.96], [-1.65, 8.4, 23.81], [-3.83, 5.13, 25.88], [-0.97, 6.75, 26.64], [-3.68, 8.47, 27.68], [-1.71, 9.96, 7.02], [-3.13, 11.66, 7.8], [-6.0, 8.29, 8.72], [-3.86, 10.05, 10.9], [-5.29, 6.71, 11.75], [-3.82, 13.42, 12.6], [-1.66, 10.06, 14.63], [-3.14, 11.74, 15.48], [-5.98, 8.39, 16.33], [-3.82, 10.06, 18.37], [-5.29, 6.71, 19.22], [-3.82, 13.42, 20.07], [-1.66, 10.06, 22.1], [-3.12, 11.74, 22.98], [-5.96, 8.39, 23.81], [-3.74, 10.11, 25.96], [-5.19, 6.81, 26.9], [-4.06, 13.46, 27.65], [-6.02, 9.96, 7.02], [1.18, 1.6, 7.8], [2.62, 3.26, 8.72], [-8.17, 10.05, 10.9], [-5.29, 11.74, 11.75], [0.49, 3.35, 12.6], [-5.98, 10.06, 14.63], [1.17, 1.68, 15.48], [2.65, 3.35, 16.33], [-8.13, 10.06, 18.37], [-5.29, 11.74, 19.22], [0.49, 3.35, 20.07], [-5.98, 10.06, 22.1], [1.17, 1.67, 22.97], [2.63, 3.35, 23.81], [-8.19, 10.04, 25.9], [-5.34, 11.69, 26.75], [0.42, 3.43, 27.43], [2.6, 4.93, 7.02], [1.18, 6.63, 7.8], [-1.69, 3.26, 8.72], [0.46, 5.02, 10.9], [-0.98, 1.68, 11.75], [0.49, 8.39, 12.6], [2.65, 5.03, 14.63], [1.17, 6.71, 15.48], [-1.66, 3.35, 16.33], [0.49, 5.03, 18.37], [-0.98, 1.68, 19.22], [0.49, 8.39, 20.07], [2.65, 5.03, 22.1], [1.16, 6.71, 22.91], [-1.69, 3.36, 23.81], [0.45, 5.09, 25.7], [-1.03, 1.7, 26.68], [0.53, 8.4, 27.48], [-1.93, 3.57, 43.35], [-3.79, 5.17, 42.04], [-1.15, 5.74, 42.04], [-0.31, 7.98, 40.99], [-2.47, 5.46, 39.79], [-4.36, 7.03, 38.61], [-1.66, 7.67, 38.61], [0.23, 6.09, 37.38], [-1.93, 3.58, 36.26], [-3.81, 5.14, 35.05], [-1.12, 5.78, 35.04], [-0.31, 7.98, 33.85], [-2.46, 5.45, 32.66], [1.02, 8.25, 31.62], [-0.56, 3.92, 31.62], [0.24, 6.09, 30.31], [-3.01, 7.35, 43.35], [-4.87, 8.95, 42.04], [-2.23, 9.52, 42.04], [-5.7, 6.72, 40.99], [-3.55, 9.23, 39.79], [-5.44, 10.8, 38.61], [-2.74, 11.44, 38.61], [-0.85, 9.86, 37.38], [-3.01, 7.35, 36.26], [-4.89, 8.91, 35.05], [-2.2, 9.56, 35.05], [-5.7, 6.72, 33.86], [-3.53, 9.23, 32.68], [-4.36, 6.99, 31.63], [-1.64, 7.69, 31.61], [-0.93, 9.89, 30.34], [-4.09, 11.12, 43.35], [-5.94, 12.72, 42.04], [-3.31, 13.29, 42.04], [-6.78, 10.49, 40.99], [-4.63, 13.01, 39.79], [2.11, 4.51, 38.61], [-8.13, 10.18, 38.61], [-6.24, 8.61, 37.38], [-4.09, 11.12, 36.26], [-5.98, 12.69, 35.05], [-3.28, 13.33, 35.06], [-6.78, 10.49, 33.87], [-4.64, 13.02, 32.69], [-5.43, 10.77, 31.65], [-2.73, 11.49, 31.64], [-6.21, 8.61, 30.38], [3.46, 4.83, 43.35], [1.6, 6.43, 42.04], [-0.07, 1.97, 42.04], [0.76, 4.2, 40.99], [-1.39, 1.69, 39.79], [1.03, 8.29, 38.61], [-0.59, 3.89, 38.61], [1.3, 2.32, 37.38], [3.46, 4.83, 36.26], [1.57, 6.4, 35.03], [-0.05, 2.01, 35.04], [0.76, 4.21, 33.85], [-1.4, 1.7, 32.66], [2.1, 4.49, 31.62], [-8.11, 10.21, 31.64], [1.34, 2.29, 30.36]], "largest_force_eV_per_A": 0.015}, "run_times": ["structure search with the learned potential PET-MAD and D3 (136 atoms): 148 s on 16 vCPUs (Intel Xeon).", "r²SCAN+rVV10 potentials and edges of a bulk crystal in our DFT code (3 atoms): 14 s on 16 vCPUs (Intel Xeon).", "HSE06 band edges of a bulk crystal in our DFT code (3 atoms): 12 s on 16 vCPUs (AMD EPYC).", "r²SCAN+rVV10 relaxation of a slab in our DFT code, 3 runs (64 to 136 atoms): 92 to 1,033 s each on 16 vCPUs (AMD EPYC, Intel Xeon).", "r²SCAN+rVV10 single point of a slab in our DFT code (136 atoms): 292 s on 60 vCPUs (AMD EPYC).", "r²SCAN+rVV10 single point of a slab in our DFT code, 2 runs (64 to 72 atoms): 85 to 193 s each on 16 vCPUs (AMD EPYC, Intel Xeon)."]}